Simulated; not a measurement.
{"series": "In clusters on bare tetragonal W₂N(001), of the β-Mo₂N type", "what_changes": "the number of atoms", "about": "These values are gathered from the members' own records, and the series may have further members that aren't given here. A pair of members is compared in the methods that have both. The methods disagree on it if two put it in opposite orders, each by more than any stated margin, and it's otherwise too close to tell if one is within that margin. Signs are counted likewise. A percentage is null where the mean size is within the margin. Agreement between methods doesn't show that they're right.", "quantities": [{"quantity": "binding of the last atom, against a lone adatom, in eV", "methods_and_checks": ["Slab DFT in our DFT code, on the lowest flat and heaped clusters that a search with learned potentials and DFT found. Each semilocal method relaxed those, and any hybrid's or VASP's values are single points. A positive binding is a gain. One that breaks or much stretches a bond of the slab counts as reacted, and is used only where no other was found, or where most clusters react. A cluster is heaped if an atom sits on top of others, or stands over 1.2 Å above one and clearly further from the slab, so an upright one counts. Any other is called flat, and can be tilted, puckered or even three-dimensional. Either may be a saddle. This method missed our own marks against measurements. In r²SCAN+rVV10, dimers' binding on metals had a median error of 47% (0.09 eV; always guessing the measured median gives 34%), too strong in 6 of 14, with the right sign in 10 of 11 changes over 0.1 eV. Lone atoms' binding, nearly all on metals, had a median error of 26% (0.53 eV; always guessing the measured median gives 15%), too strong in 21 of 26, with the right sign in 48 of 62 changes over 0.1 eV. Whether the flat cluster of six is the lower gave the observed wetting in 50 of 59 pairs, and wrongly said 'wets' in 9 and 'does not wet' in 0, while guessing that metals alone are wetted gets 50. No nitride, silica or passivated face was among these. The search can miss a form's lowest cluster, and the slab, its mesh or a sheet's cell can be too small. A search of twice the effort from another seed, on 25 random pairs whose surface mostly stays intact, ended over 0.1 eV lower for 8 of 129 structures and as much higher for 1 (by at most 1.2 eV, or 11% of that one's binding against free atoms). It found 6 forms that the first hadn't, and missed 3. With a denser mesh (and a metal one layer thicker) or a wider sheet, the binding per atom of 12 clusters of four against free atoms moved by at most 0.09 eV (2%). Heaped less flat moved by at most 0.11 eV (10% of its mean size), but for one case whose new search missed the lowest heap, by 2.0 eV."], "members": [{"member": "2 atoms", "note": "Its own record lists doubts.", "PBEsol": -0.33, "r²SCAN+rVV10": -0.22, "RPBE": -0.21}, {"member": "3 atoms", "note": "Its own record lists doubts.", "PBEsol": 0.23, "r²SCAN+rVV10": 0.26, "RPBE": 0.19}, {"member": "4 atoms", "note": "Its own record lists doubts.", "PBEsol": 0.03, "r²SCAN+rVV10": 0.04, "RPBE": 0.03}, {"member": "5 atoms", "note": "Its own record lists doubts.", "PBEsol": 0.02, "r²SCAN+rVV10": 0.03, "RPBE": 0.04}, {"member": "6 atoms", "note": "Its own record lists doubts.", "PBEsol": -0.37, "r²SCAN+rVV10": -0.35, "RPBE": -0.26}], "agreement": {"margin": 0.05, "all methods": {"on_each_member's_sign": {"agree": 3, "disagree": 0, "too_close_to_tell": 2}, "on_each_pair's_order": {"agree": 8, "disagree": 0, "too_close_to_tell": 2}}, "r²SCAN+rVV10 against PBEsol": {"on_each_member's_sign": {"agree": 3, "disagree": 0, "too_close_to_tell": 2}, "on_each_pair's_order": {"agree": 8, "disagree": 0, "too_close_to_tell": 2}, "mean_difference": 0.036, "mean_absolute_difference_as_percent_of_the_mean_size": 18.4, "mean_absolute_difference_in_changes_between_members_as_percent_of_their_mean_size": 14.1}, "RPBE against PBEsol": {"on_each_member's_sign": {"agree": 3, "disagree": 0, "too_close_to_tell": 2}, "on_each_pair's_order": {"agree": 8, "disagree": 0, "too_close_to_tell": 2}, "mean_difference": 0.042, "mean_absolute_difference_as_percent_of_the_mean_size": 29.6, "mean_absolute_difference_in_changes_between_members_as_percent_of_their_mean_size": 27.6}}}, {"quantity": "heaped less flat, for the whole cluster (positive if flat is lower), in eV", "methods_and_checks": ["Slab DFT in our DFT code, on the lowest flat and heaped clusters that a search with learned potentials and DFT found. Each semilocal method relaxed those, and any hybrid's or VASP's values are single points. A positive binding is a gain. One that breaks or much stretches a bond of the slab counts as reacted, and is used only where no other was found, or where most clusters react. A cluster is heaped if an atom sits on top of others, or stands over 1.2 Å above one and clearly further from the slab, so an upright one counts. Any other is called flat, and can be tilted, puckered or even three-dimensional. Either may be a saddle. This method missed our own marks against measurements. In r²SCAN+rVV10, dimers' binding on metals had a median error of 47% (0.09 eV; always guessing the measured median gives 34%), too strong in 6 of 14, with the right sign in 10 of 11 changes over 0.1 eV. Lone atoms' binding, nearly all on metals, had a median error of 26% (0.53 eV; always guessing the measured median gives 15%), too strong in 21 of 26, with the right sign in 48 of 62 changes over 0.1 eV. Whether the flat cluster of six is the lower gave the observed wetting in 50 of 59 pairs, and wrongly said 'wets' in 9 and 'does not wet' in 0, while guessing that metals alone are wetted gets 50. No nitride, silica or passivated face was among these. The search can miss a form's lowest cluster, and the slab, its mesh or a sheet's cell can be too small. A search of twice the effort from another seed, on 25 random pairs whose surface mostly stays intact, ended over 0.1 eV lower for 8 of 129 structures and as much higher for 1 (by at most 1.2 eV, or 11% of that one's binding against free atoms). It found 6 forms that the first hadn't, and missed 3. With a denser mesh (and a metal one layer thicker) or a wider sheet, the binding per atom of 12 clusters of four against free atoms moved by at most 0.09 eV (2%). Heaped less flat moved by at most 0.11 eV (10% of its mean size), but for one case whose new search missed the lowest heap, by 2.0 eV."], "members": [{"member": "3 atoms", "note": "Its own record lists doubts.", "PBEsol": 0.74, "r²SCAN+rVV10": 0.89, "RPBE": 0.43}, {"member": "4 atoms", "note": "Its own record lists doubts.", "PBEsol": 0.8, "r²SCAN+rVV10": 0.9, "RPBE": 0.5}, {"member": "5 atoms", "note": "Its own record lists doubts.", "PBEsol": 0.69, "r²SCAN+rVV10": 0.77, "RPBE": 0.42}, {"member": "6 atoms", "note": "Its own record lists doubts.", "PBEsol": 0.37, "r²SCAN+rVV10": 0.47, "RPBE": 0.29}], "agreement": {"margin": 0.05, "all methods": {"on_each_member's_sign": {"agree": 4, "disagree": 0}, "on_each_pair's_order": {"agree": 4, "disagree": 0, "too_close_to_tell": 2}}, "r²SCAN+rVV10 against PBEsol": {"on_each_member's_sign": {"agree": 4, "disagree": 0}, "on_each_pair's_order": {"agree": 4, "disagree": 0, "too_close_to_tell": 2}, "mean_difference": 0.108, "mean_absolute_difference_as_percent_of_the_mean_size": 16.5, "mean_absolute_difference_in_changes_between_members_as_percent_of_their_mean_size": 15.7}, "RPBE against PBEsol": {"on_each_member's_sign": {"agree": 4, "disagree": 0}, "on_each_pair's_order": {"agree": 5, "disagree": 0, "too_close_to_tell": 1}, "mean_difference": -0.24, "mean_absolute_difference_as_percent_of_the_mean_size": 36.9, "mean_absolute_difference_in_changes_between_members_as_percent_of_their_mean_size": 53.7}}}]}